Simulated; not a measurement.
{"film": "amorphous In–Ga–Zn oxide (In:Ga:Zn = 1:1:4)", "defect": "an oxygen vacancy", "series": "Oxygen vacancies in amorphous In–Ga–Zn oxide (In:Ga:Zn = 1:1:4), from site to site", "method": "Plane-wave PAW DFT in our DFT code, at the one k-point (¼, ¼, ¼) and at the film's own fixed lattice. r²SCAN found the structures, with the middle of a smooth cutoff at 330 eV in the searches and then at 540 eV. HSE06, DD-PBE0 and HISS are single points at those structures, at 510 eV. DD-PBE0 has 1/ε∞ = 0.272 of exact exchange, by the film's calculated ε∞, and HISS is a double range-separated hybrid. An even number of electrons was relaxed without spin, and then tested for a lower magnetic state in r²SCAN, but in the hybrids only at saddles with a narrow gap. \"HSE06, relaxed\" is no single point, but has each structure converged again in HSE06. At each charge DFT relaxed starting structures about the site, and for a full shell that stayed there a learned potential proposed more. The lowest form at the site was taken, which needn't be the lowest in the cell. Where hops were searched, it then settled, step by step, into any lower minimum that it reaches with its electrons kept, either over less than 0.2 eV or, if that minimum is no hop away, by a way no higher than its lowest hop. Values are for the settled form unless they say otherwise. A vacancy lies at that O site of the perfect film which is left over when all O are matched to those by the least movement, so it can move while trapped electrons stay on some of the same metals. An ionised one often settles at another site, and its main level then includes that move. Annealing, which wasn't done, would let an ionised one find lower sites and the glass close up further about it, and so raise its levels. A hop moves an O or H by over 1.5 Å to another site, or changes what an H is bonded to. It keeps any trapped electrons at every minimum and saddle on its way, and in r²SCAN has a barrier back of at least 0.15 eV. Its barrier is r²SCAN's highest saddle over the start, with no zero-point energy or correction for images. Where it has several, those within 0.1 eV of that one were tested too, and some lower ones, as where its prefactor is large. Its rate adds the waiting time over any of them that lengthens the wait by a quarter or more in some method. An untested one may still be the slowest. A rate is along that one way, and counts no time in any minimum but the start. A hop's end may fall further. A single hop may be undone, so these aren't the activation energies of diffusion. Climbing-image nudged elastic bands (NEBs) ran towards the likeliest neighbouring minima. A saddle was sought at each hump, and any that converged was relaxed down both sides, until saddles, or NEBs with no hump, joined the two ends, or a few rounds had run. The lowest hops found are given, with each sort of end in turn. Rates are from harmonic transition-state theory with quantum modes and no thermal expansion, times Skodje and Truhlar's tunnelling factor for a parabolic barrier. A prefactor is one saddle's rate divided by exp(−barrier/kT), so it includes the zero-point energy, which the barrier leaves out. Every method's rate has r²SCAN's prefactor, in which any other mode within 15 cm⁻¹ of zero counts as 15. The modes are the whole cell's, at the lower cutoff. Structures and charges are r²SCAN's. In, Ga and Zn count as bonded to O within 2.65, 2.35 and 2.5 Å, and to H within 2.45, 2.2 and 2.25. A bond to O is broken or made if it passes that by 0.15 Å on both sides. Coordinates are in Å from the O, the vacant site, the H or the middle of two H.", "film's_making": "The film is modelled by 6 cubic, periodic and stoichiometric cells of 156 atoms, with no surface and no hydrogen of their own. A learned potential cooled each from a melt, at 10 K/ps from 1,900 to 700 K, at no pressure. 2 more of this film's cells were dropped for beginning to crystallise. r²SCAN relaxed the cells to zero pressure, though a cube keeps a shear stress of about 1 GPa, and aged them: it put a vacancy (neutral, and +2) or a proton at each O, or a hydride beside each metal atom, relaxed, undid that and relaxed again, and kept any form that was over 0.04 eV lower with no O–O or metal–metal bond. A wider search can still find lower ones. A sputtered or ALD film isn't made so, and its structure may differ.", "known_errors": "At 34 sites r²SCAN's search was repeated with twice the effort and another seed. Of their 50 lowest barriers, 37 stayed within 0.05 eV. The rest moved by a median of 24%, and three several-fold, mostly as the defect began in another form. At the full cutoff and with opposite finite differences, 12 hops' r²SCAN prefactors moved by 0.08 of a decade (root mean square; 20%), but the harmonic approximation itself wasn't tested. Converged again in cells eight times as large, in r²SCAN at the lower cutoff, 61 barriers moved by 0.10 eV (root mean square; 12% of their mean), and most where the defect rearranges the film widely. Nine more had saddles whose filled level lay over r²SCAN's conduction edge or within 0.3 eV of it, and at least four of those ionised. Even with their electrons kept at the defect, the nine fell by 25% on average (17% in HSE06 at those structures), and two by over 75%. At the same structures, 31 r²SCAN barriers differed in VASP by 0.05 eV (root mean square; 6%). Against the RPA at the same structures, 36 barriers of defects with H were on average 12% lower in r²SCAN, and 7 to 8% in HSE06 and DD-PBE0, while HISS's scattered by 12%. For 24 of bare vacancies, the root mean square difference was 5% in HSE06 and DD-PBE0, 10% in r²SCAN and 14% in HISS. ", "lab_check": "We found no measured barrier or rate that is known to be this defect's, so these values are unchecked. Models of films' anneals and transistors' drift that were built on like calculations have missed their tests against measurements.", "cell": {"atoms": "In12 Ga12 Zn48 O84", "side_Å": 12.52, "film's_density_g/cm³": 5.7}, "site": "cell 4, site 118 (GaZn2), an O that was chosen at random, apart from its cell's others", "charges": [{"charge": "+2", "start": {"vacant_O_site_in_the_perfect_film,_which_isn't_the_chosen_one": {"its_metals_(and_how_many_O_each_has)": "Zn at 1.96 Å (4 O), Zn at 1.98 Å (4 O), In at 2.08 Å (5 O), Zn at 2.11 Å (4 O)", "Bader_charge_e": -1.28, "electron's_potential_energy_over_the_mean_at_O_eV": 0.27}}, "search": "22 relaxations at neighbouring places, 52 NEBs and 61 saddles", "hops": [{"hop": "the vacancy moves", "saddles_on_the_way": 1, "film's_change": {"furthest_move": "O by 1.76 Å", "move_over_0.5_Å": "3 O and 2 Zn", "bonds_broken": "1 In–O and 4 Zn–O", "bonds_made": "4 Zn–O"}, "saddle": {"its_unstable_mode_moves_most": "O", "moving_O's_metals": "Zn at 1.92 Å (4 O), Zn at 1.95 Å (4 O), In at 2.08 Å (4 O)", "atoms_within_3.5_Å_of_the_moving_O_xyz": "O 0.00 0.00 0.00; Zn 0.09 0.74 -1.77; Zn -1.03 -1.34 0.97; In 1.40 0.71 1.35; O -0.71 -0.36 2.60; Zn -1.21 -2.22 -1.67; O -1.31 -0.55 -2.71; Zn 1.93 -1.79 -1.59; O 1.45 -0.38 -2.71; O 2.83 1.32 -0.03; O -2.52 -1.92 -0.17; O 0.64 2.66 -1.83; Zn -2.02 2.58 0.62", "imaginary_wavenumber_cm⁻¹": 92}, "end": {"metals_about_the_emptied_site": "Zn4"}, "end_over_the_start_eV": {"r²SCAN": 0.47, "HSE06": 0.43, "DD-PBE0": 0.43, "HISS": 0.44, "HSE06, relaxed": 0.43}, "barrier_eV": {"r²SCAN": 0.74, "HSE06": 0.7, "DD-PBE0": 0.7, "HISS": 0.68, "HSE06, relaxed": 0.7}, "barrier's_range_across_methods": {"eV": 0.06, "percent_of_their_mean": 8}, "zero-point_change_eV": -0.01, "rates": {"100 °C": {"prefactor_THz": 21.0, "log10_of_the_rate_per_second": {"r²SCAN": 3.3, "HSE06": 3.9, "DD-PBE0": 3.9, "HISS": 4.1, "HSE06, relaxed": 3.9}, "range_in_decades": 0.8}, "250 °C": {"prefactor_THz": 23.0, "log10_of_the_rate_per_second": {"r²SCAN": 6.2, "HSE06": 6.6, "DD-PBE0": 6.6, "HISS": 6.8, "HSE06, relaxed": 6.6}, "range_in_decades": 0.6}, "400 °C": {"prefactor_THz": 23.0, "log10_of_the_rate_per_second": {"r²SCAN": 7.8, "HSE06": 8.1, "DD-PBE0": 8.1, "HISS": 8.2, "HSE06, relaxed": 8.2}, "range_in_decades": 0.4}}}, {"hop": "the vacancy moves", "saddles_on_the_way": 4, "at_the_highest": "a rearrangement on the way", "film's_change": {"furthest_move": "O by 2.52 Å", "move_over_0.5_Å": "2 O, 1 Ga, 3 Zn and 1 In", "bonds_broken": "3 In–O, 1 Ga–O and 2 Zn–O", "bonds_made": "1 In–O, 1 Ga–O and 4 Zn–O"}, "saddle": {"its_unstable_mode_moves_most": "O", "moving_O's_metals": "Zn at 1.91 Å (3 O), Zn at 1.91 Å (3 O), In at 2.16 Å (6 O)", "atoms_within_3.5_Å_of_the_moving_O_xyz": "O 0.00 0.00 0.00; Zn -1.20 1.43 -0.38; Zn 0.97 0.86 1.40; In 0.29 -1.62 -1.40; Ga -1.35 -2.06 1.24; O -0.29 -3.02 0.06; O -2.58 -0.72 1.42; O 0.39 -0.21 -3.00; O -2.06 -1.68 -1.50; O 2.27 -2.05 -0.59; O 0.02 0.78 3.02; O -0.73 3.03 0.53; O -2.61 1.13 -1.66; O 2.24 2.28 1.19", "imaginary_wavenumber_cm⁻¹": 75}, "end": {"metals_about_the_emptied_site": "InGaZn"}, "end_over_the_start_eV": {"r²SCAN": 0.3, "HSE06": 0.22, "DD-PBE0": 0.21, "HISS": 0.2, "HSE06, relaxed": 0.22}, "barrier_eV": {"r²SCAN": 0.81, "HSE06": 0.83, "DD-PBE0": 0.85, "HISS": 0.93, "HSE06, relaxed": 0.83}, "barrier's_range_across_methods": {"eV": 0.11, "percent_of_their_mean": 13}, "zero-point_change_eV": -0.06, "other_saddles_that_slow_it": [{"over_r²SCAN's_highest_eV": {"r²SCAN": -0.08, "HSE06": -0.11, "DD-PBE0": -0.11, "HISS": -0.1}, "imaginary_wavenumber_cm⁻¹": 70, "zero-point_change_eV": -0.05, "prefactor_THz": {"100 °C": 51.0, "250 °C": 45.0, "400 °C": 42.0}}], "rates": {"100 °C": {"prefactor_THz": 160.0, "log10_of_the_rate_per_second": {"r²SCAN": 3.1, "HSE06": 3.0, "DD-PBE0": 2.7, "HISS": 1.6, "HSE06, relaxed": 3.0}, "range_in_decades": 1.5}, "250 °C": {"prefactor_THz": 140.0, "log10_of_the_rate_per_second": {"r²SCAN": 6.1, "HSE06": 6.1, "DD-PBE0": 5.9, "HISS": 5.1, "HSE06, relaxed": 6.1}, "range_in_decades": 1.1}, "400 °C": {"prefactor_THz": 130.0, "log10_of_the_rate_per_second": {"r²SCAN": 7.8, "HSE06": 7.8, "DD-PBE0": 7.6, "HISS": 7.0, "HSE06, relaxed": 7.8}, "range_in_decades": 0.8}}, "notes": ["Its rates count the other saddle given too, while the barrier and the prefactor beside them are those of r²SCAN's highest alone. A height over it is from single points at both saddles, as the search left them, with spin tested only at a narrow gap. Relaxed HSE06 takes HSE06's."]}, {"hop": "the vacancy moves", "saddles_on_the_way": 2, "film's_change": {"furthest_move": "O by 2.39 Å", "move_over_0.5_Å": "3 O and 4 Zn", "bonds_broken": "1 In–O and 6 Zn–O", "bonds_made": "1 In–O and 3 Zn–O"}, "saddle": {"its_unstable_mode_moves_most": "O", "moving_O's_metals": "Zn at 1.83 Å (3 O), Zn at 1.95 Å (4 O)", "atoms_within_3.5_Å_of_the_moving_O_xyz": "O 0.00 0.00 0.00; Zn 0.54 -1.75 0.14; Zn -1.53 1.08 -0.57; Zn 1.78 0.01 -1.92; In 0.21 0.84 2.69; O 1.75 1.69 1.66; O -0.63 2.93 -0.48; Zn 1.04 3.02 0.55; O -2.60 -0.85 -1.76; O -3.05 0.95 0.67; O -0.71 -3.20 -0.17; Zn -2.74 -0.58 1.92; Zn -2.49 -2.31 -0.38; O 2.10 -2.67 0.48; O -1.62 1.59 -2.62; O 3.39 -0.10 -0.85", "imaginary_wavenumber_cm⁻¹": 190}, "end": {"metals_about_the_emptied_site": "Zn4"}, "end_over_the_start_eV": {"r²SCAN": -0.23, "HSE06": -0.29, "DD-PBE0": -0.3, "HISS": -0.36, "HSE06, relaxed": -0.29}, "barrier_eV": {"r²SCAN": 0.91, "HSE06": 0.93, "DD-PBE0": 0.95, "HISS": 1.02, "HSE06, relaxed": 0.92}, "barrier's_range_across_methods": {"eV": 0.12, "percent_of_their_mean": 12}, "zero-point_change_eV": -0.02, "rates": {"100 °C": {"prefactor_THz": 65.0, "log10_of_the_rate_per_second": {"r²SCAN": 1.6, "HSE06": 1.3, "DD-PBE0": 0.9, "HISS": 0.0, "HSE06, relaxed": 1.3}, "range_in_decades": 1.6}, "250 °C": {"prefactor_THz": 66.0, "log10_of_the_rate_per_second": {"r²SCAN": 5.1, "HSE06": 4.9, "DD-PBE0": 4.6, "HISS": 4.0, "HSE06, relaxed": 4.9}, "range_in_decades": 1.1}, "400 °C": {"prefactor_THz": 66.0, "log10_of_the_rate_per_second": {"r²SCAN": 7.0, "HSE06": 6.9, "DD-PBE0": 6.7, "HISS": 6.2, "HSE06, relaxed": 6.9}, "range_in_decades": 0.9}}}]}, {"charge": "0", "start": {"vacant_O_site_in_the_perfect_film": {"its_metals_(and_how_many_O_each_has)": "Ga at 1.82 Å (4 O), Zn at 1.89 Å (4 O), Zn at 1.92 Å (4 O)", "Bader_charge_e": -1.29, "electron's_potential_energy_over_the_mean_at_O_eV": 0.26}, "trapped_electrons": {"of_the_highest_filled_level": "Zn with 3 O has 14% (and gains 0.47 e), Ga with 3 O has 14% (and gains 0.59 e), Zn with 3 O has 9% (and gains 0.22 e)", "closest_of_those_metals": "Zn–Ga at 2.51 Å, against 2.97 in the perfect film"}}, "search": "13 relaxations at neighbouring places, 15 NEBs and 14 saddles", "ionising": "It can give electrons to the conduction band. In r²SCAN the lowest such way found has its top 1.00 eV over the start. That is only an upper bound, and has no rate, since the band lies well over its true edge at this k-point. That way is lower than any hop that was found at this charge, so in r²SCAN it would probably ionise first.", "hops": [{"hop": "the vacancy moves", "saddles_on_the_way": 1, "film's_change": {"furthest_move": "O by 2.03 Å", "move_over_0.5_Å": "1 O and 1 Ga", "bonds_broken": "1 In–O", "bonds_made": "2 Zn–O"}, "saddle": {"its_unstable_mode_moves_most": "O", "moving_O's_metals": "Ga at 1.83 Å (3 O), Zn at 1.84 Å (4 O), Zn at 2.39 Å (4 O)", "atoms_within_3.5_Å_of_the_moving_O_xyz": "O 0.00 0.00 0.00; Ga 0.11 0.54 1.75; Zn 1.00 -0.70 -1.38; Zn 1.23 2.05 0.04; O -0.84 -1.15 -2.20; O -0.99 -0.75 2.52; O 2.18 1.01 -1.53; O 1.76 -0.03 2.37; O -2.84 1.13 0.31; Zn -1.57 2.61 0.68; In -2.78 -0.06 -1.50; In -1.26 -2.83 -0.65; O -2.96 -1.71 -0.18; In -2.97 -0.46 1.73", "imaginary_wavenumber_cm⁻¹": 187}, "end": {"trapped_electrons": {"of_the_highest_filled_level": "Ga with 3 O has 24% (and gains 0.70 e), Zn with 3 O has 14% (and gains 0.29 e)", "closest_of_those_metals": "Ga–Zn at 2.78 Å, against 3.45 in the perfect film"}, "metals_about_the_emptied_site": "InGaZn"}, "end_over_the_start_eV": {"r²SCAN": 1.21, "HSE06": 1.31, "DD-PBE0": 1.35, "HISS": 1.49, "HSE06, relaxed": 1.28}, "barrier_eV": {"r²SCAN": 1.5, "HSE06": 1.57, "DD-PBE0": 1.61, "HISS": 1.75, "HSE06, relaxed": 1.57}, "barrier's_range_across_methods": {"eV": 0.25, "percent_of_their_mean": 16}, "zero-point_change_eV": -0.03, "rates": {"100 °C": {"prefactor_THz": 58.0, "log10_of_the_rate_per_second": {"r²SCAN": -6.5, "HSE06": -7.5, "DD-PBE0": -7.9, "HISS": -9.9, "HSE06, relaxed": -7.4}, "range_in_decades": 3.4}, "250 °C": {"prefactor_THz": 55.0, "log10_of_the_rate_per_second": {"r²SCAN": -0.7, "HSE06": -1.4, "DD-PBE0": -1.7, "HISS": -3.1, "HSE06, relaxed": -1.4}, "range_in_decades": 2.4}, "400 °C": {"prefactor_THz": 54.0, "log10_of_the_rate_per_second": {"r²SCAN": 2.5, "HSE06": 1.9, "DD-PBE0": 1.7, "HISS": 0.6, "HSE06, relaxed": 2.0}, "range_in_decades": 1.9}}, "notes": ["At the end, in r²SCAN, the highest filled level lies over the conduction edge or within 0.3 eV of it, so in a larger cell the band may take its electrons."]}]}], "note_on_the_runs": "A run of rough relaxations has up to four, with the time of all and the steps of the longest.", "run_times": ["rough r²SCAN relaxations of a search, in our DFT code, 10 runs (155 atoms): 43 to 369 s each on 8 vCPUs (AMD EPYC).", "rough r²SCAN bands, with their saddles and descents, in our DFT code, 67 runs (155 atoms): 88 to 1,180 s each on 8 vCPUs (AMD EPYC).", "r²SCAN saddle search and single point, in our DFT code, 5 runs (155 atoms): 227 to 413 s each on 8 vCPUs (AMD EPYC).", "single points in HSE06, DD-PBE0, HISS, with the search for lower states, in our DFT code, 8 runs (155 atoms): 37 to 106 s each on one H200.", "HSE06 saddle search and single point, in our DFT code, 4 runs (155 atoms): 24 to 33 s each on one H200.", "r²SCAN relaxation and single point, in our DFT code, 4 runs (155 atoms): 193 to 318 s each on 8 vCPUs (AMD EPYC).", "HSE06 relaxation and single point, in our DFT code, 4 runs (155 atoms): 18 to 27 s each on one H200.", "the whole cell's rough r²SCAN force constants, by finite differences, in our DFT code, 6 runs (155 atoms): 135 to 194 s each on one H200.", "the whole cell's rough r²SCAN force constants, by finite differences, in our DFT code (155 atoms): 196 s on one H100.", "single points in r²SCAN, HSE06, DD-PBE0, HISS, with the search for lower states, in our DFT code, 2 runs (155 atoms): 57 to 69 s each on one H100."]}